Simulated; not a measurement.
{"formula": "Fr2KScI6", "space_group": "Fm-3m", "property": "effective masses", "method": {"name": "r²SCAN+rVV10 without spin–orbit coupling or phonons, as the bare bands' conductivity masses, averaged over each edge's carriers at 300 K", "program": "The DFT code and BoltzTraP2 26.3.1", "known_error": "In our tests against HSE06 with spin–orbit coupling, r²SCAN's mean masses were 8% off for the electrons of 12 semiconductors and 13% off for the holes of nine, which were mostly too light."}, "notes": ["The distance to the next band is the least at one k-point, among the states within 0.1 eV of the edge.", "Spin–orbit coupling on its heavy atoms can change the masses markedly.", "Spin–orbit coupling splits a degenerate valence top, and in our tests on nine cubic crystals made the holes' density-of-states mass 1.8 times lighter.", "The remaining notes are on the crystal's structure and ground state.", "Nearly all the compounds of Fr from which the hull is built are copies of like elements' compounds, so a missing competing phase is likelier than usual.", "The gap of a halide in r²SCAN+rVV10 is typically 25 to 35% too narrow, by our tests.", "With spin–orbit coupling a gap in r²SCAN+rVV10 is usually too narrow, so it needn't be nearer the real one than the gap without."], "structure": {"cell": {"a": 12.28}, "sites": [["Fr", "8c", 0.25, 0.25, 0.25], ["K", "4a", 0, 0, 0], ["Sc", "4b", 0.5, 0.5, 0.5], ["I", "24e", 0.2665, 0, 0]], "relaxed_in": "r²SCAN+rVV10", "starting_structure": "a guess, made by putting other elements into another crystal's structure, with its cell estimated from like compounds, by learned potentials and a fit to DFT's volumes"}, "values": {"electron_mass_mₑ": 2.5, "electron_density_of_states_mass_mₑ": 6.8, "effective_density_of_conduction_states_at_300_K_per_cm3": 4.5e+20, "conduction_bottom_at": "X", "distance_to_the_next_conduction_band_eV": 0.0, "hole_mass_mₑ": 1.5, "hole_density_of_states_mass_mₑ": 5.9, "effective_density_of_valence_states_at_300_K_per_cm3": 3.6e+20, "valence_top_at": "Γ", "distance_to_the_next_valence_band_eV": 0.0}, "ground_state": {"method": "r²SCAN+rVV10", "program": "dft", "energy_above_hull_meV_per_atom": 32, "magnetic_order": "none"}, "notes_on_the_results": {"notes": ["Three bands meet at the valence top, to within 5 meV."]}, "run_times": {"this_property": ["r²SCAN+rVV10 single point with band energies, 2 runs (10 atoms, 3×3×3 k-mesh): 30 s (bands at 2 k-points) and 32 s (bands at 10 k-points) on 4 vCPUs (Intel Xeon).", "r²SCAN+rVV10 single point with band energies, 5 runs (10 atoms, 3×3×3 k-mesh): from 10 s (bands at 61 k-points) to 73 s (bands at 320 k-points) on 16 vCPUs, summing to 2.7 min.", "BoltzTraP2, band interpolation and Boltzmann transport (10 atoms, 9 bands, 219 irreducible k-points): 10 s on 4 vCPUs (Intel Xeon).", "Together these used 48 vCPU-minutes."]}}